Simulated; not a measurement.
{"title": "Diffusion of Pd through ZrC, as an interstitial", "series": ["Guests in ZrC, between the sites", "Pd in conducting carbides, between the sites"], "method": "Plane-wave PAW DFT in our DFT code, in a neutral periodic cell of the ideal crystal, of fixed size, at 0 K, with no zero-point energy or spin–orbit coupling. The learned potential PET-OMat-S 1.0 proposed starting structures, and gives none of the values. r²SCAN relaxed them with quicker settings: a 2×2×2 k-mesh, a smearing of 0.2 eV, coarser grids, larger cores for a host's late metals, and plane waves that fade out around 390 eV. r²SCAN's energies are single points at those structures, on a 5×5×5 mesh (interpolated from a coarser one) with that cutoff at 390 eV and a search for lower electronic and magnetic states, and are extrapolated from a smearing of 0.1 eV to none. PBEsol, RPBE and optB86b-vdW gave single points on the coarse mesh, with spin only where r²SCAN has moments and with those structures stretched to each one's own lattice, and take r²SCAN's correction for the mesh.", "search": "The potential found 10 forms and tried 56 paths between them. r²SCAN then made 16 relaxations, screened the saddles that could matter by single points, and made 6 climbing-image elastic bands, from bent starts. No saddle's vibrations were calculated. The search lets the guest push out a host atom that stays near, but adds no other defect to the ideal crystal. This is diffusion through the perfect lattice, while in a real film grain boundaries are often much faster.", "definitions": "The migration barrier is the highest saddle of the lowest path found on which the guest can travel without end, over the defect's lowest form. The highest saddle over the guest's own element is the solution energy plus the barrier. The guest comes from face-centred cubic Pd. The host's formation energy takes its carbon from diamond. A relaxation volume is by how much the defect would swell a free crystal, and directions are on the conventional cell's three axes.", "known_errors": "Interstitials' barriers in compounds haven't been checked against measurements. In tests, a final mesh 1.6 times as dense moved 9 barriers by 0.01 eV on average (0.4% of their size, and 0.03 eV at most), and 21 vacancies' formation energies by 0.03 eV on average (1.4% of their size, and 0.13 eV at most). Cells of twice the size moved 14 barriers by 0.09 eV on average (3.0% of their size, and 0.39 eV at most), and 12 vacancies' formation energies by 0.07 eV on average (2.3% of their size, and 0.29 eV at most). VASP in our DFT code's place moved 7 barriers by 0.01 eV on average (0.3% of their size, and 0.02 eV at most), and 4 vacancies' formation energies by 0.01 eV on average (0.3% of their size, and 0.02 eV at most). The search can miss a lower path or form. Of 53 routes that a test searched again, twice as hard and with other potentials, 4 ended with a saddle or a resting form over 0.1 eV lower, and 2 with one that much higher, by up to 23% of the barrier. ", "host": {"name": "ZrC", "structure": "rock salt", "space_group": "Fm-3m (225)", "r²SCAN lattice constants, Å": [4.712, 4.712, 4.712], "r²SCAN bulk modulus, GPa": 230, "supercell": "128 sites, at least 13.33 Å from their images", "formation energy, eV per atom": {"r²SCAN": -1.06, "PBEsol": -0.93, "RPBE": -0.92, "optB86b-vdW": -0.99}, "r²SCAN mean Bader charges, e": {"Zr": 2.0, "C": -2.0}, "r²SCAN chemical potentials, in eV from the pure elements'": {"Zr-rich (where C vacancies cost nothing)": {"Zr": -0.98, "C": -1.14}, "C-rich": {"Zr": -2.13, "C": 0.0}}}, "values": {"migration barrier, eV": {"r²SCAN": 2.0, "PBEsol": 2.3, "RPBE": 2.12, "optB86b-vdW": 2.1}, "solution energy, eV": {"r²SCAN": 5.92, "PBEsol": 5.74, "RPBE": 5.67, "optB86b-vdW": 5.91}, "highest saddle over the guest's own element, eV": {"r²SCAN": 7.92, "PBEsol": 8.03, "RPBE": 7.79, "optB86b-vdW": 8.02}, "directions": "That barrier is for travel in all three dimensions.", "with the guest never resting on a host atom's site": {"lowest such form over the lowest of all, eV": {"r²SCAN": 1.41, "PBEsol": 1.78, "RPBE": 1.6, "optB86b-vdW": 1.6}, "migration barrier from that form, eV": {"r²SCAN": 0.59, "PBEsol": 0.52, "RPBE": 0.52, "optB86b-vdW": 0.51}}, "agreement": "r²SCAN, PBEsol, RPBE and optB86b-vdW put the migration barrier from 2.00 to 2.30 eV, a spread of 15% of r²SCAN's value."}, "rates": {"about": "Each is log₁₀ of a rate in s⁻¹, as ν exp(−E/kT) with that functional's energy. ν is 2.1 THz, the frequency in a sine-shaped well of the limiting hop's r²SCAN height, length and mass. That leaves out the entropy and the number of equivalent hops, which can add two or more decades, and an error of 0.1 eV is 0.75 decades at 400 °C.", "one interstitial's passages over the highest saddle": {"100 °C": {"r²SCAN": -14.7, "PBEsol": -18.7, "RPBE": -16.3, "optB86b-vdW": -16.1}, "400 °C": {"r²SCAN": -2.6, "PBEsol": -4.9, "RPBE": -3.6, "optB86b-vdW": -3.4}, "800 °C": {"r²SCAN": 2.9, "PBEsol": 1.5, "RPBE": 2.4, "optB86b-vdW": 2.4}}}, "the lowest form, in r²SCAN": {"form": "The guest is on a site of C, 0.1 Å from its centre. An atom of C (2.2 Å from the guest) lies off the sites, 1.5 Å from an atom of C.", "guest's nearest atoms' distances, Å": {"C": [2.18], "Zr": [2.57, 2.57, 2.57, 2.57, 2.62, 2.63]}, "guest's Bader charge, e": -0.99, "guest's Bader volume, Å³": 18.4, "guest's moment, μB": 0.0, "relaxation volume, Å³": 21.3, "atoms around the guest (x y z from it, Å)": "C -1.07 -1.07 1.58; Zr 0.02 2.57 -0.11; Zr -2.56 -0.05 -0.17; Zr 2.57 0.02 -0.11; Zr -0.05 -2.56 -0.17; Zr 0.25 0.24 2.60; Zr 0.00 0.00 -2.63; C -2.12 -0.19 2.18; C -0.18 -2.12 2.18; C -2.35 2.34 -0.10; C 2.35 -2.35 -0.10; C 0.02 2.43 2.28; C 2.43 0.02 2.28; C 2.37 2.37 -0.10; C -2.36 -0.01 -2.46; C -0.01 -2.36 -2.46; C 0.00 2.37 -2.47; C 2.37 0.00 -2.47; C -2.45 -2.45 -0.17"}, "the highest saddle, in r²SCAN": {"on a hop in which": "the guest moves 2.37 Å", "guest's nearest atoms' distances, Å": {"C": [1.98, 2.01], "Zr": [2.24, 2.25]}, "guest's Bader charge, e": -0.37, "guest's Bader volume, Å³": 14.2, "guest's moment, μB": 0.0, "relaxation volume, Å³": 24.8, "atoms around the guest (x y z from it, Å)": "C -1.39 0.00 1.41; C 1.43 0.00 -1.41; Zr -1.54 0.00 -1.62; Zr 1.63 0.00 1.55; Zr -1.17 2.31 1.19; Zr -1.17 -2.32 1.18; Zr 1.23 2.31 -1.21; Zr 1.23 -2.31 -1.22; C -1.20 -2.34 -1.26; C -1.20 2.34 -1.26; C 1.27 2.33 1.21; C 1.28 -2.34 1.22"}, "path": {"about": "Energies here are r²SCAN's with the quicker settings, over form A, which is the lowest with the final ones. These hops can be repeated without end, and each round advances the guest by 2.36 Å along [1 0 0] on average.", "forms": {"A": {"energy, eV": 0.0, "form": "The guest is on a site of C, 0.1 Å from its centre. An atom of C (2.2 Å from the guest) lies off the sites, 1.5 Å from an atom of C."}, "B": {"energy, eV": 1.43, "form": "The guest lies off the sites, 2.03 Å from the nearest."}}, "hops": [{"from": "B", "to": "B", "in which": "the guest moves 2.37 Å", "top, eV": 1.97}]}, "run_times": ["r²SCAN relaxation of the perfect supercell, in our DFT code (128 atoms): 56 s on 16 vCPUs (AMD EPYC).", "r²SCAN single points at the full cutoff, on the fine mesh with a search for lower electronic states, and on the coarse mesh, in our DFT code (128 atoms): 667 s on 16 vCPUs (AMD EPYC).", "single points in PBEsol, RPBE, optB86b-vdW, in our DFT code (128 atoms): 83 s on 8 vCPUs (AMD EPYC).", "relaxations of a reference crystal or molecule in each functional, in our DFT code, 8 runs (1 to 8 atoms): 4 to 13 s each on 8 vCPUs (AMD EPYC, Intel Xeon).", "a search for forms and paths with the learned potential PET-OMat-S 1.0, which only proposes structures (129 atoms): 819 s on 8 vCPUs (Intel Xeon).", "a stretch of the search for the lowest path, which is many r²SCAN relaxations and elastic bands, in our DFT code (129 atoms): 171 s on one H100.", "r²SCAN single points at the full cutoff, on the fine mesh with a search for lower electronic states, and on the coarse mesh, in our DFT code, 3 runs (129 atoms): 27 to 29 s each on one H100.", "single points in PBEsol, RPBE, optB86b-vdW, in our DFT code (129 atoms): 18 s on one H100."]}